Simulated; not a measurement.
{"formula": "ScMg3Pt12", "space_group": "P4/mmm", "property": "plasma frequency and Fermi velocity", "method": {"name": "r²SCAN", "program": "The DFT code and BoltzTraP2 26.3.1", "known_error": "In our tests on 28 metals, its plasma frequencies missed the measured ones by 13% in the median and were mostly too high, most of all in the magnets Fe and FeSn, at 1.7 and 2.6 times the measured."}, "notes": ["BoltzTraP2 interpolated the bands from 3750 irreducible k-points. The sums over the Fermi surface are at 300 K, without spin–orbit coupling. The plasma frequency is Drude's, unscreened. All electrons are taken to have one mean free path λ, which isn't calculated. Correlations that make electrons heavier are left out."], "values": {"plasma_frequency_eV": 5.26, "rms_fermi_velocity_1e5_m_per_s": 4.38, "resistivity_times_mean_free_path_1e-16_ohm_m2": 8.68, "lowest_plasma_frequency_eV": 4.5, "highest_plasma_frequency_eV": 5.6, "resistivity_times_mean_free_path_along_best_axis_1e-16_ohm_m2": 7.69, "resistivity_times_mean_free_path_along_worst_axis_1e-16_ohm_m2": 11.7}, "structure": {"cell": {"a": 3.941, "c": 15.76}, "sites": [["Sc", "1a", 0, 0, 0], ["Mg", "1b", 0, 0, 0.5], ["Mg", "2g", 0, 0, 0.2522], ["Pt", "1c", 0.5, 0.5, 0], ["Pt", "1d", 0.5, 0.5, 0.5], ["Pt", "2h", 0.5, 0.5, 0.2512], ["Pt", "4i", 0, 0.5, 0.1268], ["Pt", "4i", 0, 0.5, 0.3757]], "relaxed_in": "r²SCAN", "starting_structure": "a guess, made by putting other elements into another crystal's structure, and relaxing or resizing it with learned potentials"}, "ground_state": {"method": "r²SCAN", "program": "dft", "energy_above_hull_meV_per_atom": 2, "magnetic_order": "none"}, "notes_on_the_results": {"notes": ["The plasma frequency is 5.60 eV in the ab plane and 4.50 along c, with a root mean square of 5.26. On their own k-mesh, these sums have 0.84 states per eV and atom at the Fermi level.", "The resistivity times λ is 7.69 × 10⁻¹⁶ Ω m² in the ab plane and 11.7 along c, with a harmonic mean of 8.68."]}, "run_times": {"this_property": ["r²SCAN single point with band energies, 17 runs (16 atoms, 196 k-points): from 14 s (bands at 44 k-points) to 72 s (bands at 625 k-points) on 16 vCPUs (Intel Xeon), summing to 12 min.", "BoltzTraP2, band interpolation and Boltzmann transport, 5 runs (16 atoms, 14 bands): from 4 s (44 irreducible k-points) to 22 s (1,377 irreducible k-points) on 4 vCPUs (AMD EPYC), summing to 51 s.", "BoltzTraP2, band interpolation and Boltzmann transport (16 atoms, 14 bands, 3,750 irreducible k-points): 70 s on 32 vCPUs (AMD EPYC).", "Together these used 3.8 vCPU-hours."]}}